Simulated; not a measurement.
{"formula": "Pb4P6N12S", "space_group": "I-43m", "property": "elastic stiffness", "method": {"name": "r²SCAN, from the stresses under strains of about 1% with the atoms relaxed, at 0 K", "program": "dft", "known_error": "In our tests of r²SCAN on semiconductors and insulators without moments, the bulk modulus was typically 6% from the measured one (167 crystals), and the shear modulus 4%, mostly too high (57)."}, "notes": ["The constants are the independent ones, in Voigt's notation.", "The first three moduli are a polycrystal's, as Hill's means of Reuss's and Voigt's bounds, and they give the sound speeds and the Debye temperature. The hydrostatic bulk modulus is a single crystal's, in the limit of zero pressure. The minimum conductivity is Cahill's estimate of what vibrations alone would carry in the same solid fully disordered, at high temperature, and isn't the crystal's.", "An elastically stable crystal can still have unstable vibrations.", "The values leave out spin–orbit coupling.", "The remaining notes are on the crystal's structure and ground state.", "The gap in r²SCAN is typically 20 to 30% too narrow, by our tests.", "With spin–orbit coupling a gap in r²SCAN is usually too narrow, so it needn't be nearer the real one than the gap without."], "structure": {"cell": {"a": 8.868}, "sites": [["Pb", "8c", 0.1818, 0.1818, 0.1818], ["P", "12d", 0.25, 0.5, 0], ["N", "24g", 0.1505, 0.1505, 0.466], ["S", "2a", 0, 0, 0]], "relaxed_in": "r²SCAN", "starting_structure": "a guess, made by putting other elements into another crystal's structure, and relaxing or resizing it with learned potentials"}, "values": {"bulk_modulus_GPa": 155, "shear_modulus_GPa": 63.5, "young_modulus_GPa": 168, "poisson_ratio": 0.32, "elastically_stable": true, "elastic_constants_GPa": {"C11": 219, "C12": 123, "C44": 76.5}, "density_g_per_cm3": 5.78, "hydrostatic_bulk_modulus_GPa": 155, "bulk_modulus_bounds_GPa": [155, 155], "shear_modulus_bounds_GPa": [61.9, 65.2], "universal_anisotropy_index": 0.26, "bulk_over_shear_modulus": 2.44, "young_moduli_along_x_y_z_GPa": [131, 131, 131], "linear_compressibilities_along_x_y_z_per_TPa": [2.15, 2.15, 2.15], "longitudinal_sound_speed_km_per_s": 6.44, "transverse_sound_speed_km_per_s": 3.31, "mean_sound_speed_km_per_s": 3.71, "debye_temperature_K": 446, "minimum_lattice_thermal_conductivity_W_per_m_K": 1.2}, "ground_state": {"method": "r²SCAN", "program": "dft", "energy_above_hull_meV_per_atom": 0, "magnetic_order": "none"}, "run_times": {"this_property": ["r²SCAN relaxation in a fixed cell for the elastic constants, 3 runs (23 atoms, 4×4×4 k-mesh): from 7 s (2 steps) to 39 s (6 steps) on 16 vCPUs (Intel Xeon), summing to 74 s."]}}